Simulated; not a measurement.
{"formula": "La3TiAl8", "space_group": "R3m", "property": "plasma frequency and Fermi velocity", "method": {"name": "r²SCAN", "program": "The DFT code and BoltzTraP2 26.3.1", "known_error": "In our tests on 28 metals, its plasma frequencies missed the measured ones by 13% in the median and were mostly too high, most of all in the magnets Fe and FeSn, at 1.7 and 2.6 times the measured."}, "notes": ["BoltzTraP2 interpolated the bands from 663 irreducible k-points. The sums over the Fermi surface are at 300 K, without spin–orbit coupling. The plasma frequency is Drude's, unscreened. All electrons are taken to have one mean free path λ, which isn't calculated. Correlations that make electrons heavier are left out.", "These are the figures of the magnetic order that is given, and can change much with that order.", "The remaining notes are on the crystal's structure and ground state.", "r²SCAN can give a metal moments that are too large, or that the real one lacks, and can choose the wrong order."], "structure": {"cell": {"a": 5.611, "c": 27.785}, "sites": [["La", "3a", 0, 0, 0], ["La", "3a", 0, 0, 0.1263], ["La", "3a", 0, 0, 0.5034], ["Ti", "3a", 0, 0, 0.6243], ["Al", "3a", 0, 0, 0.3135], ["Al", "3a", 0, 0, 0.8145], ["Al", "9b", 0.1661, 0.8339, 0.8999], ["Al", "9b", 0.1676, 0.8324, 0.3946]], "relaxed_in": "r²SCAN", "starting_structure": "a guess, made by putting other elements into a known structure and scaling its cell"}, "values": {"plasma_frequency_eV": 2.58, "rms_fermi_velocity_1e5_m_per_s": 3.36, "resistivity_times_mean_free_path_1e-16_ohm_m2": 27.1, "lowest_plasma_frequency_eV": 2.41, "highest_plasma_frequency_eV": 2.66, "resistivity_times_mean_free_path_along_best_axis_1e-16_ohm_m2": 24.9, "resistivity_times_mean_free_path_along_worst_axis_1e-16_ohm_m2": 32.9, "spin_polarisation_of_current_percent": -49}, "ground_state": {"method": "r²SCAN", "program": "dft", "energy_above_hull_meV_per_atom": 102, "magnetic_order": "ferromagnetic"}, "notes_on_the_results": {"notes": ["The plasma frequency is 2.66 eV in the ab plane and 2.41 along c, with a root mean square of 2.58.", "The resistivity times λ is 24.9 × 10⁻¹⁶ Ω m² in the ab plane and 32.9 along c, with a harmonic mean of 27.1.", "The mean plasma frequency is 1.31 eV for the majority spin and 2.22 eV for the minority spin, which add in squares. In these sums the two spins have 0.14 and 0.33 states per eV and atom, with root-mean-square velocities of 3.11 and 3.46 × 10⁵ m/s. With one relaxation time, the current's spin polarisation is 49%, in favour of the minority spin."]}, "run_times": {"this_property": ["r²SCAN single point with band energies, 7 runs (12 atoms, 400 k-points, spin-polarised): from 20 s (bands at 42 k-points) to 62 s (bands at 663 k-points) on 16 vCPUs (AMD EPYC), summing to 4.6 min.", "BoltzTraP2, band interpolation and Boltzmann transport, 4 runs (12 atoms): from 5 s (12 bands, 42 irreducible k-points) to 8 s (13 bands, 663 irreducible k-points) on 4 vCPUs (AMD EPYC), summing to 28 s.", "Together these used 75 vCPU-minutes."]}}